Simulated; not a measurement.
{"formula": "Ca5Si2As6", "space_group": "Pbam", "property": "effective masses", "method": {"name": "r²SCAN without spin–orbit coupling or phonons, as the bare bands' conductivity masses, averaged over each edge's carriers at 300 K", "program": "The DFT code and BoltzTraP2 26.3.1", "known_error": "In our tests against HSE06 with spin–orbit coupling, r²SCAN's mean masses were 8% off for the electrons of 12 semiconductors and 13% off for the holes of nine, which were mostly too light."}, "notes": ["A carrier's mass is the harmonic mean over directions.", "The distance to the next band is the least at one k-point, among the states within 0.1 eV of the edge.", "Spin–orbit coupling splits a degenerate valence top, and can make the holes' density-of-states mass lighter.", "Coordinates of k are in the reciprocal axes of the conventional cell."], "caution": "The crystal's structure or ground state is in some doubt; see the notes after the results.", "structure": {"cell": {"a": 11.643, "b": 13.395, "c": 3.961}, "sites": [["Ca", "2a", 0, 0, 0], ["Ca", "4g", 0.1218, 0.2362, 0], ["Ca", "4g", 0.126, 0.5666, 0], ["Si", "4h", 0.22, 0.8981, 0.5], ["As", "4g", 0.1377, 0.8117, 0], ["As", "4h", 0.0794, 0.3897, 0.5], ["As", "4h", 0.1749, 0.0711, 0.5]], "relaxed_in": "r²SCAN", "starting_structure": "a guess, made by putting other elements into another crystal's structure, and relaxing or resizing it with learned potentials"}, "values": {"electron_mass_mₑ": 0.27, "electron_masses_by_direction_mₑ": {"along c": 0.13, "along b": 0.52, "along a": 0.59}, "electron_density_of_states_mass_mₑ": 0.3, "effective_density_of_conduction_states_at_300_K_per_cm3": 4.1e+18, "conduction_bottom_at": "Γ", "distance_to_the_next_conduction_band_eV": 0.18, "hole_mass_mₑ": 0.46, "hole_masses_by_direction_mₑ": {"along c": 0.17, "along b": 2.5, "along a": 4.2}, "hole_density_of_states_mass_mₑ": 1.9, "effective_density_of_valence_states_at_300_K_per_cm3": 6.4e+19, "valence_top_at": "zone-boundary point k = (0, 0.5, 0)", "distance_to_the_next_valence_band_eV": 0.0}, "ground_state": {"method": "r²SCAN", "program": "dft", "energy_above_hull_meV_per_atom": 26, "magnetic_order": "none"}, "notes_on_the_results": {"notes": ["Two bands meet at the valence top, to within 5 meV.", "The remaining notes are on the crystal's structure and ground state.", "In r²SCAN, a gap as narrow as this crystal's is often half the real one, or less."]}, "run_times": {"this_property": ["r²SCAN single point with band energies, 6 runs (26 atoms, 40 k-points): from 20 s (bands at 28 k-points) to 78 s (bands at 320 k-points) on 16 vCPUs (AMD EPYC), summing to 5.4 min.", "BoltzTraP2, band interpolation and Boltzmann transport (26 atoms, 10 bands, 590 irreducible k-points): 22 s on 4 vCPUs (AMD EPYC).", "Together these used 88 vCPU-minutes."]}}